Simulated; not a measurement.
{"material": "Immm Sr₂PdO₃(001) on P-3m1 La₂O₃(0001)", "family": "junctions of semiconductors and insulators", "design": {"substrate": "La2O3", "film": "Sr2PdO3", "fit": 1}, "method": "One abrupt interface between two stoichiometric slabs in vacuum, at 0 K, with the film strained to the substrate. Indices are on the axes of each space group's standard setting. Each crystal was relaxed beforehand in r²SCAN+rVV10 in VASP. The learned potential PET-MAD ranked its faces and endings, and with D3 chose the arrangement, and but for magnetic metals and some other magnets set the film's thinning and inner displacements and each slab's far face, which DFT holds as they are. r²SCAN+rVV10 in our DFT code (PAW, 480 eV, dipole correction) relaxed up to 6 Å on each side of the interface, and the same atoms of each slab alone, for up to three pairs of endings. The values are those of the pair with the highest work of separation less the cost of its two cuts, which is the potential's less what the bare slabs gain in DFT. Band edges are those of the unstrained bulk crystals in HSE06, plus any spin–orbit shift from r²SCAN in VASP, lined up by the atoms' potentials in each slab's middle, and followed to the interface along any field there.", "check_against_measurements": {"summary": "The valence offsets were compared with published measurements on 103 pairs, whatever face was measured, and the conduction offsets on 40, many of them derived from measured gaps. They were 0.91 and 0.93 eV off (root mean square). Half of the valence offsets were within 0.38 eV, but 19 missed by over 1 eV, and the worst by 3.9 eV. Sorted afterwards, those with a face that is said to be made neutral by a partly filled plane, or with a warning of a field, did no better than predicting no change, and those with a gap of over 6 eV were about 1.2 eV off. The work and the dipole are unchecked. About a fifth of the library was added after this comparison: most of its magnets, ordered alloys and semimetals, every crystal of over 24 atoms, and those with Pr, Nd or a noble gas.", "properties": {"valence offset": {"bar": "missed, with a mean error in a change of 0.92 eV, against a bar of 0.35 and 1.76 for predicting no change", "least_change_taken_as_resolved": "0.95 eV"}, "conduction offset": {"bar": "missed, with a mean error in a change of 0.70 eV, against a bar of 0.35 and 1.42 for predicting no change", "least_change_taken_as_resolved": "0.95 eV"}}}, "known_limit": "Our DFT code often warns that a k-mesh, which is shifted off Γ, lacks the crystal's symmetry. For 107 bulk crystals with that warning, the HSE06 gaps were within 0.1 eV of VASP's. Its effect on the slabs is untested.", "warnings": ["Nothing tests how far the two crystals would react in time, or whether this interface could be grown. Other faces, endings or oxygen contents can give very different values."], "substrate": {"formula": "La2O3", "space_group": "P-3m1", "lattice_lengths_A": [3.924, 3.924, 6.077], "face": "(0001)", "cells_in_the_ending": 1, "outer_planes_before_relaxing": "O, La at 0.7 Å, O at 2.1 Å", "on_the_relaxed_bare_face": "each element's outermost atom lies at a depth of 0.0 Å for O and 0.6 Å for La", "hse06_gap_eV": 5.27, "r2scan_rvv10_gap_without_spin_orbit_coupling_eV": 4.18, "spin_orbit_coupling_included": true, "bare_ionisation_energy_eV": 6.37, "bare_electron_affinity_eV": 1.09}, "film": {"formula": "Sr2PdO3", "space_group": "Immm", "lattice_lengths_A": [3.518, 3.992, 12.779], "face": "(001)", "cells_in_the_ending": 1, "outer_planes_before_relaxing": "SrO, PdO at 2.0 Å", "on_the_relaxed_bare_face": "each element's outermost atom lies at a depth of 0.0 Å for O, 0.1 Å for Sr and 2.1 Å for Pd", "note": "The lattice lengths are the unstrained crystal's, and the bare levels the strained film's.", "hse06_gap_eV": 2.03, "r2scan_rvv10_gap_without_spin_orbit_coupling_eV": 0.57, "spin_orbit_coupling_included": true, "bare_ionisation_energy_eV": 3.75, "bare_electron_affinity_eV": 1.72}, "fit": "2 cells of Sr₂PdO₃(001) on 2 of La₂O₃(0001), with [010] along [11-20], in 26.7 Å² and 78 atoms; the film is strained by −1.7% and −3.4% in the plane and +1.6% along its normal", "values": {"valence_offset_eV": 0.78, "conduction_offset_eV": -2.47, "work_of_separation_J_per_m2": 1.02, "shortest_distance_across_A": 2.48, "interface_dipole_eV": -1.85, "alignment": "straddling (type I), with the lower conduction edge in Sr₂PdO₃ and the higher valence edge in Sr₂PdO₃"}, "standard_errors": {}, "definitions": {"valence_offset_eV": "The film's valence edge less the substrate's.", "conduction_offset_eV": "The film's conduction edge less the substrate's.", "work_of_separation_J_per_m2": "The energy to part the interface into two relaxed slabs, with the film still strained.", "shortest_distance_across_A": "The shortest distance between an atom of the substrate and one of the film.", "interface_dipole_eV": "How far joining raises the film's levels against the substrate's, from where a common vacuum level puts them."}, "search": ["the learned potential PET-MAD, with D3's dispersion, relaxed 32 placings, and has a work of separation of 1.22 J/m² for this one", "La₂O₃ ends, before relaxing and in one cell of its face, in O, La at 0.7 Å, O at 2.1 Å", "Sr₂PdO₃ ends, before relaxing and in one cell of its face, in SrO, PdO at 2.0 Å"], "other_endings": [], "bonding": "shortest distance across 2.48 Å (Sr–O, the film's atom first); contacts within 1.17 times their covalent radii and 0.7 Å of both atoms' shortest: Sr–O 7.5 per nm² at 2.48 Å, O–La 7.5 per nm² at 2.77 Å", "structure": {"cell_A": [[3.924, 0.0, 0.0], [0.0, 6.797, 0.0], [0.0, 0.0, 56.0]], "symbols": "O La O La O O La O La O O La O La O O La O La O O La O La O O La O La O O Sr Pd O Sr O O Sr Pd O Sr O O Sr Pd O Sr O O Sr Pd O Sr O O Sr Pd O Sr O O Sr Pd O Sr O O Sr Pd O Sr O O Sr Pd O Sr O", "substrate_atoms": 30, "positions_from_the_learned_potential_A": [[3.92, 2.26, 6.91], [1.96, 1.13, 7.54], [0.0, 0.01, 9.07], [3.92, 2.26, 10.57], [1.96, 1.13, 11.24], [-0.0, 2.27, 13.01], [1.96, 1.13, 13.66], [0.0, 0.0, 15.16], [-0.0, 2.27, 16.65], [1.96, 1.13, 17.3], [0.01, 2.27, 19.06], [1.97, 1.14, 19.76], [3.6, 0.01, 21.23], [3.47, 2.24, 22.92], [1.51, 1.0, 23.36], [1.96, 5.66, 6.91], [3.92, 4.53, 7.54], [1.96, 3.4, 9.07], [1.96, 5.66, 10.57], [0.0, 4.53, 11.24], [1.96, 5.66, 13.01], [3.92, 4.53, 13.66], [1.96, 3.4, 15.16], [1.96, 5.66, 16.65], [3.92, 4.53, 17.3], [1.95, 5.67, 19.06], [3.91, 4.54, 19.76], [2.29, 3.41, 21.24], [2.41, 5.63, 22.92], [0.45, 4.4, 23.36], [0.98, 4.16, 49.09], [2.94, 5.81, 48.97], [0.98, 4.19, 47.04], [2.94, 3.99, 47.1], [2.94, 2.41, 45.14], [0.98, 4.16, 44.97], [2.94, 2.46, 42.64], [0.98, 4.11, 42.49], [2.94, 2.5, 40.57], [0.98, 2.3, 40.58], [0.98, 4.12, 38.65], [2.94, 2.46, 38.5], [0.98, 4.16, 36.15], [2.94, 5.81, 36.0], [0.98, 4.2, 34.08], [2.94, 4.0, 34.09], [2.94, 2.42, 32.16], [0.98, 4.16, 32.01], [2.95, 2.46, 29.65], [0.98, 4.11, 29.53], [2.96, 2.5, 27.58], [1.0, 2.31, 27.65], [0.93, 4.13, 25.76], [2.88, 5.86, 25.49], [0.98, 0.76, 49.09], [2.94, 2.41, 48.97], [0.98, 0.79, 47.04], [2.94, 0.59, 47.1], [2.94, 5.81, 45.14], [0.98, 0.76, 44.97], [2.94, 5.86, 42.64], [0.98, 0.71, 42.49], [2.94, 5.9, 40.57], [0.98, 5.7, 40.58], [0.98, 0.72, 38.65], [2.94, 5.86, 38.5], [0.98, 0.76, 36.15], [2.94, 2.41, 36.0], [0.98, 0.8, 34.08], [2.94, 0.6, 34.09], [2.94, 5.81, 32.16], [0.98, 0.76, 32.01], [2.94, 5.86, 29.65], [0.98, 0.71, 29.53], [2.92, 5.9, 27.59], [0.96, 5.71, 27.65], [1.03, 0.73, 25.76], [3.0, 2.46, 25.49]], "relaxed_positions_A": [[3.92, 2.26, 6.91], [1.96, 1.13, 7.54], [0.0, 0.01, 9.07], [3.92, 2.26, 10.57], [1.96, 1.13, 11.24], [0.0, 2.27, 13.01], [1.96, 1.13, 13.66], [0.0, 0.0, 15.16], [0.0, 2.27, 16.65], [1.96, 1.13, 17.3], [0.0, 2.27, 19.08], [1.96, 1.13, 19.75], [3.68, 0.01, 21.25], [3.55, 2.24, 22.86], [1.58, 1.03, 23.37], [1.96, 5.66, 6.91], [3.92, 4.53, 7.54], [1.96, 3.4, 9.07], [1.96, 5.66, 10.57], [0.0, 4.53, 11.24], [1.96, 5.66, 13.01], [3.92, 4.53, 13.66], [1.96, 3.4, 15.16], [1.96, 5.66, 16.65], [3.92, 4.53, 17.3], [1.96, 5.66, 19.08], [3.93, 4.53, 19.75], [2.21, 3.41, 21.25], [2.34, 5.64, 22.86], [0.38, 4.43, 23.38], [0.98, 4.17, 49.14], [2.94, 5.83, 49.02], [0.98, 4.21, 47.08], [2.94, 4.01, 47.14], [2.94, 2.43, 45.18], [0.98, 4.17, 45.02], [2.94, 2.47, 42.68], [0.98, 4.13, 42.54], [2.94, 2.52, 40.61], [0.98, 2.32, 40.63], [0.98, 4.13, 38.7], [2.94, 2.47, 38.55], [0.98, 4.17, 36.2], [2.94, 5.83, 36.05], [0.98, 4.21, 34.12], [2.94, 4.02, 34.14], [2.94, 2.43, 32.21], [0.98, 4.17, 32.06], [2.95, 2.48, 29.71], [0.98, 4.13, 29.57], [2.97, 2.52, 27.64], [1.0, 2.32, 27.69], [0.92, 4.15, 25.78], [2.89, 5.88, 25.56], [0.98, 0.77, 49.14], [2.94, 2.43, 49.02], [0.98, 0.81, 47.08], [2.94, 0.61, 47.14], [2.94, 5.83, 45.18], [0.98, 0.77, 45.02], [2.94, 5.87, 42.68], [0.98, 0.73, 42.54], [2.94, 5.91, 40.61], [0.98, 5.71, 40.63], [0.98, 0.73, 38.7], [2.94, 5.87, 38.55], [0.98, 0.77, 36.2], [2.94, 2.43, 36.05], [0.98, 0.82, 34.12], [2.94, 0.62, 34.14], [2.94, 5.83, 32.21], [0.98, 0.77, 32.06], [2.94, 5.88, 29.71], [0.98, 0.73, 29.57], [2.92, 5.92, 27.64], [0.96, 5.72, 27.69], [1.04, 0.75, 25.78], [3.0, 2.48, 25.56]], "largest_force_eV_per_A": 0.051}, "run_times": ["structure search with the learned potential PET-MAD and D3 (78 atoms): 112 s on 16 vCPUs (AMD EPYC).", "r²SCAN+rVV10 potentials and edges of a bulk crystal in our DFT code, 2 runs (5 to 6 atoms): 5 to 6 s each on 16 vCPUs (AMD EPYC).", "HSE06 band edges of a bulk crystal in our DFT code, 2 runs (5 to 6 atoms): 7 to 12 s each on 16 vCPUs (AMD EPYC).", "r²SCAN+rVV10 relaxation of a slab in our DFT code, 3 runs (30 to 78 atoms): 50 to 261 s each on 16 vCPUs (AMD EPYC, Intel Xeon).", "r²SCAN+rVV10 single point of a slab in our DFT code, 3 runs (30 to 78 atoms): 17 to 119 s each on 16 vCPUs (AMD EPYC)."]}